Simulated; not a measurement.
{"material": "I4/mcm Fe₂B(101) on Pna2₁ MgSiN₂(100)", "family": "metals on semiconductors and insulators", "design": {"substrate": "MgSiN2", "film": "Fe2B", "fit": 1}, "method": "One abrupt interface between two stoichiometric slabs in vacuum, at 0 K, with the film strained to the substrate. Indices are on the axes of each space group's standard setting. Each crystal was relaxed beforehand in r²SCAN+rVV10 in VASP. The learned potential PET-MAD ranked its faces and endings, and with D3 chose the arrangement, and but for magnetic metals and some other magnets set the film's thinning and inner displacements and each slab's far face, which DFT holds as they are. r²SCAN+rVV10 in our DFT code (PAW, 480 eV, dipole correction) relaxed up to 6 Å on each side of the interface, and the same atoms of each slab alone, for up to three pairs of endings. The values are those of the pair with the highest work of separation less the cost of its two cuts, which is the potential's less what the bare slabs gain in DFT. Band edges are those of the unstrained bulk crystals in HSE06, plus any spin–orbit shift from r²SCAN in VASP, lined up by the atoms' potentials in each slab's middle, and followed to the interface along any field there.", "check_against_measurements": {"summary": "The barriers were compared with published measurements on 249 pairs, whatever face was measured and with a pair's two barriers related by its measured gap, and were 0.45 eV off for electrons and 0.53 for holes (root mean square), with the largest misses on wide gaps. Their differences between two substrates under one metal beat predicting none, though for electrons only narrowly without the gaps of over 5 eV, but those between two metals on one substrate didn't: they were 0.44 eV off against 0.38, though 70% of those measured at 0.2 eV or more had the right sign. The works were compared with those of 62 pairs, mostly from liquid drops on ceramics or glass and then raised by 28% (the median by which the solid metals' calculated surface energies exceed their liquids' measured surface tensions), and were 0.76 J/m² too high on average, most of all on nitrides, SiC and diamond, and their differences were worse than predicting none (1.04 against 0.54 J/m²). The dipole is unchecked. Where two metals' barriers were calculated to differ by 0.65 eV or more, the measured difference was typically a third of that, so a ranking of metals is the calculation's, and may not hold in real contacts. The 25 electron barriers that were calculated at 0.6 eV or less, with 1.5 eV or more for holes, were 0.5 eV too low on average. About a fifth of the library was added after this comparison: most of its magnets, ordered alloys and semimetals, every crystal of over 24 atoms, and those with Pr, Nd or a noble gas. Eleven electron barriers with those metals, seven of them Cr's, were then 0.77 eV off, or 0.43 without Cr on BN, which was 2.2 eV too low. Three more were stopped unfinished.", "properties": {"electron barrier": {"bar": "missed, with an error in a change of substrate of 0.63 eV, against a bar of 0.40 and 1.31 for predicting no change", "least_change_taken_as_resolved": "0.65 eV"}, "hole barrier": {"bar": "missed, with an error in a change of substrate of 0.80 eV, against a bar of 0.40 and 1.71 for predicting no change", "least_change_taken_as_resolved": "0.8 eV"}}, "failed": {"a barrier's change between two metals on one substrate": "an error of 0.44 eV, against a bar of 0.40 and 0.38 for predicting no change", "work of separation": "an error in a change of 1.04 J/m², against a bar of 0.45 and 0.54 for predicting no change"}}, "known_limit": "Against measurements of liquid metals on crystals with a gap, this method's works of separation did worse than predicting no change. They are those of ideal, clean faces, and can be many times the measured ones, above all on diamond, SiC and nitrides.", "warnings": ["Nothing tests how far the two crystals would react in time, or whether this interface could be grown. Other faces, endings or oxygen contents can give very different values."], "substrate": {"formula": "MgSiN2", "space_group": "Pna2_1", "lattice_lengths_A": [5.261, 6.445, 4.974], "face": "(100)", "cells_in_the_ending": 1, "outer_planes_before_relaxing": "MgSiN, N at 0.3 Å, MgSiN at 0.9 Å, N at 1.1 Å", "on_the_relaxed_bare_face": "each element's outermost atom lies at a depth of 0.0 Å for N, 0.0 Å for Mg and 0.6 Å for Si", "hse06_gap_eV": 5.59, "r2scan_rvv10_gap_without_spin_orbit_coupling_eV": 4.77, "spin_orbit_coupling_included": false, "bare_ionisation_energy_eV": 6.37, "bare_electron_affinity_eV": 0.78}, "film": {"formula": "Fe2B", "space_group": "I4/mcm", "lattice_lengths_A": [5.081, 5.081, 4.226], "face": "(101)", "cells_in_the_ending": 1, "outer_planes_before_relaxing": "FeB, Fe at 0.5 Å, FeB at 1.8 Å, Fe at 2.2 Å", "on_the_relaxed_bare_face": "each element's outermost atom lies at a depth of 0.0 Å for Fe and 0.4 Å for B", "note": "The lattice lengths are the unstrained crystal's, and the bare levels the strained film's.", "bare_work_function_eV": 4.22}, "fit": "2 cells of Fe₂B(101) on 1 of MgSiN₂(100), with [010] along [001], in 32.1 Å² and 98 atoms; the film is strained by −2.1% and −2.5% in the plane and +2.5% along its normal", "values": {"electron_barrier_eV": 2.98, "hole_barrier_eV": 2.61, "work_of_separation_J_per_m2": 2.22, "shortest_distance_across_A": 1.96, "interface_dipole_eV": 0.47}, "standard_errors": {}, "definitions": {"electron_barrier_eV": "The substrate's conduction edge less the Fermi level.", "hole_barrier_eV": "The Fermi level less the substrate's valence edge.", "work_of_separation_J_per_m2": "The energy to part the interface into two relaxed slabs, with the film still strained.", "shortest_distance_across_A": "The shortest distance between an atom of the substrate and one of the film.", "interface_dipole_eV": "How far joining raises the film's levels against the substrate's, from where a common vacuum level puts them."}, "search": ["the learned potential PET-MAD, with D3's dispersion, relaxed 32 placings, and has a work of separation of 2.88 J/m² for this one", "MgSiN₂ ends, before relaxing and in one cell of its face, in MgSiN, N at 0.3 Å, MgSiN at 0.9 Å, N at 1.1 Å", "Fe₂B ends, before relaxing and in one cell of its face, in FeB, Fe at 0.5 Å, FeB at 1.8 Å, Fe at 2.2 Å", "the potential has no spin, and was given Cr in place of Fe", "in the search, ferromagnetic Fe₂B kept its bulk's structure throughout"], "other_endings": [], "bonding": "shortest distance across 1.96 Å (Fe–N, the film's atom first); contacts within 1.17 times their covalent radii and 0.7 Å of both atoms' shortest: Fe–N 6.2 per nm² at 1.96–2.10 Å, Fe–Si 6.2 per nm² at 2.42–2.58 Å, B–Mg 3.1 per nm² at 2.49 Å, Fe–Mg 3.1 per nm² at 2.52 Å", "structure": {"cell_A": [[4.974, 0.0, 0.0], [0.0, 6.445, 0.0], [0.0, 0.0, 43.2]], "symbols": "N Mg Si N N Si Mg N N Mg Si N N Si Mg N N Mg Si N N Si Mg N N Mg Si N N Si Mg N N Mg Si N N Si Mg N N Mg Si N N Si Mg N N Mg Si N N Si Mg N Fe B Fe Fe B Fe Fe B Fe Fe B Fe Fe B Fe Fe B Fe Fe B Fe Fe B Fe Fe B Fe Fe B Fe Fe B Fe Fe B Fe Fe B Fe Fe B Fe", "substrate_atoms": 56, "positions_from_the_learned_potential_A": [[0.39, 5.49, 7.12], [2.4, 5.61, 7.16], [2.31, 2.47, 7.68], [0.69, 2.6, 7.46], [3.2, 3.86, 7.91], [4.96, 4.11, 7.97], [4.97, 0.76, 8.01], [2.89, 0.97, 8.21], [0.36, 4.2, 9.74], [2.49, 4.06, 9.91], [2.41, 0.79, 9.94], [0.7, 0.61, 10.03], [3.19, 5.84, 10.56], [4.92, 5.63, 10.65], [4.97, 2.42, 10.71], [2.87, 2.22, 10.85], [0.38, 5.44, 12.34], [2.48, 5.65, 12.47], [2.42, 2.41, 12.55], [0.69, 2.61, 12.66], [3.18, 3.84, 13.17], [4.91, 4.03, 13.29], [4.97, 0.79, 13.36], [2.87, 1.0, 13.49], [0.38, 4.22, 14.97], [2.48, 4.01, 15.1], [2.42, 0.81, 15.18], [0.69, 0.62, 15.29], [3.18, 5.83, 15.8], [4.91, 5.64, 15.92], [4.97, 2.43, 15.99], [2.87, 2.22, 16.12], [0.38, 5.44, 17.6], [2.48, 5.65, 17.74], [2.42, 2.41, 17.81], [0.69, 2.61, 17.92], [3.18, 3.84, 18.43], [4.91, 4.03, 18.55], [4.97, 0.79, 18.62], [2.87, 1.0, 18.75], [0.39, 4.21, 20.21], [2.5, 4.01, 20.37], [2.43, 0.82, 20.45], [0.7, 0.64, 20.56], [3.19, 5.84, 21.07], [4.92, 5.62, 21.11], [0.03, 2.46, 21.29], [2.87, 2.22, 21.45], [0.44, 5.35, 22.73], [2.41, 5.63, 22.99], [2.47, 2.39, 23.18], [0.71, 2.52, 23.34], [3.26, 3.87, 23.69], [0.0, 4.05, 23.83], [4.81, 0.63, 23.64], [2.79, 0.94, 24.14], [3.47, 2.75, 36.08], [0.16, 1.45, 35.81], [0.99, 3.38, 35.53], [4.3, 4.65, 34.42], [0.16, 0.13, 34.14], [4.3, 2.06, 33.87], [0.99, 3.33, 32.75], [0.16, 5.26, 32.48], [0.99, 0.74, 32.2], [4.3, 2.01, 31.09], [0.16, 3.94, 30.81], [1.81, 2.65, 30.54], [0.99, 0.7, 29.42], [0.16, 2.62, 29.15], [0.99, 4.55, 28.87], [1.81, 2.6, 27.76], [0.16, 1.31, 27.48], [4.3, 3.23, 27.2], [0.99, 4.51, 26.09], [0.16, 6.43, 25.82], [0.99, 1.92, 25.54], [0.99, 5.97, 36.08], [2.64, 4.67, 35.81], [3.47, 0.15, 35.53], [1.81, 1.43, 34.42], [2.64, 3.35, 34.14], [1.81, 5.28, 33.87], [3.47, 0.11, 32.75], [2.64, 2.04, 32.48], [3.47, 3.96, 32.2], [1.81, 5.24, 31.09], [2.64, 0.72, 30.81], [4.3, 5.87, 30.54], [3.47, 3.92, 29.42], [2.64, 5.85, 29.15], [3.47, 1.33, 28.87], [4.3, 5.82, 27.76], [2.64, 4.53, 27.48], [1.81, 0.01, 27.2], [3.47, 1.28, 26.09], [2.64, 3.21, 25.82], [3.47, 5.14, 25.54]], "relaxed_positions_A": [[0.39, 5.49, 7.12], [2.4, 5.61, 7.16], [2.31, 2.47, 7.68], [0.69, 2.6, 7.46], [3.2, 3.86, 7.91], [4.96, 4.11, 7.97], [4.97, 0.76, 8.01], [2.89, 0.97, 8.21], [0.36, 4.2, 9.74], [2.49, 4.06, 9.91], [2.41, 0.79, 9.94], [0.7, 0.61, 10.03], [3.19, 5.84, 10.56], [4.92, 5.63, 10.65], [4.97, 2.42, 10.71], [2.87, 2.22, 10.85], [0.38, 5.44, 12.34], [2.48, 5.65, 12.47], [2.42, 2.41, 12.55], [0.69, 2.61, 12.66], [3.18, 3.84, 13.17], [4.91, 4.03, 13.29], [4.97, 0.79, 13.36], [2.87, 1.0, 13.49], [0.38, 4.22, 14.97], [2.48, 4.01, 15.1], [2.42, 0.81, 15.18], [0.69, 0.62, 15.29], [3.18, 5.83, 15.8], [4.91, 5.64, 15.92], [4.97, 2.43, 15.99], [2.87, 2.22, 16.12], [0.38, 5.44, 17.6], [2.48, 5.65, 17.74], [2.42, 2.41, 17.81], [0.69, 2.61, 17.92], [3.18, 3.84, 18.43], [4.91, 4.03, 18.55], [4.97, 0.79, 18.62], [2.87, 1.0, 18.75], [0.39, 4.21, 20.22], [2.49, 4.02, 20.36], [2.44, 0.83, 20.45], [0.7, 0.62, 20.57], [3.2, 5.84, 21.05], [4.92, 5.62, 21.15], [0.02, 2.44, 21.31], [2.86, 2.26, 21.41], [0.45, 5.34, 22.8], [2.48, 5.64, 22.98], [2.46, 2.39, 23.15], [0.71, 2.51, 23.32], [3.23, 3.88, 23.71], [0.0, 4.01, 23.87], [4.94, 0.61, 23.77], [2.92, 0.95, 23.95], [3.12, 2.55, 36.2], [-0.2, 1.26, 35.92], [0.64, 3.19, 35.64], [3.95, 4.46, 34.53], [-0.2, -0.06, 34.25], [3.95, 1.87, 33.98], [0.64, 3.14, 32.87], [-0.2, 5.07, 32.59], [0.64, 0.55, 32.31], [3.95, 1.82, 31.2], [-0.2, 3.75, 30.92], [1.48, 2.46, 30.68], [0.62, 0.51, 29.53], [-0.2, 2.5, 29.37], [0.65, 4.4, 28.98], [1.42, 2.37, 27.99], [-0.24, 1.04, 27.55], [3.98, 2.99, 27.38], [0.66, 4.37, 26.17], [-0.16, 6.31, 26.15], [0.65, 1.91, 25.82], [0.64, 5.78, 36.2], [2.29, 4.48, 35.92], [3.12, -0.04, 35.64], [1.46, 1.24, 34.53], [2.29, 3.16, 34.25], [1.46, 5.09, 33.98], [3.12, -0.08, 32.87], [2.29, 1.85, 32.59], [3.12, 3.77, 32.31], [1.46, 5.05, 31.2], [2.29, 0.53, 30.92], [3.96, 5.69, 30.68], [3.1, 3.76, 29.54], [2.31, 5.72, 29.34], [3.16, 1.15, 28.99], [3.9, 5.59, 27.88], [2.28, 4.3, 27.58], [1.55, -0.15, 27.33], [3.13, 1.07, 25.89], [2.27, 3.04, 26.27], [3.23, 4.73, 25.62]], "largest_force_eV_per_A": 0.079}, "run_times": ["structure search with the learned potential PET-MAD and D3 (98 atoms): 163 s on 16 vCPUs (AMD EPYC).", "r²SCAN+rVV10 potentials and edges of a bulk crystal in our DFT code (16 atoms): 6 s on 16 vCPUs (AMD EPYC).", "HSE06 band edges of a bulk crystal in our DFT code (16 atoms): 16 s on 16 vCPUs (AMD EPYC).", "r²SCAN+rVV10 relaxation of a slab in our DFT code, 3 runs (42 to 98 atoms): 60 to 801 s each on 16 vCPUs (AMD EPYC, Intel Xeon).", "r²SCAN+rVV10 single point of a slab in our DFT code, 3 runs (42 to 98 atoms): 68 to 498 s each on 16 vCPUs (Intel Xeon)."]}